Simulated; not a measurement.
{"material": "amorphous Sr₅₂Si₃₆Y₁₂ oxide", "family": "silicate, aluminate and oxynitride glasses", "design": {"Al": 0, "Mg": 0, "Sr": 52, "La": 0, "Y": 12, "Sc": 0, "Ta": 0, "Ti": 0, "nitrogen": 0}, "nominal_atomic_percent": {"Sr": 21.49, "Si": 14.88, "Y": 4.96, "O": 58.68}, "method": "One small cell of this glass, which a learned potential quenched from the melt. r²SCAN in the DFT code relaxed the atoms without spin, in a cell whose volume the potential had set, and HSE06 was run on the result. A gap lies between a cell's highest filled and lowest empty levels at Γ, so tail and defect states count. The formation energy is from the elements' crystals and O₂ and N₂ molecules, with no correction. The quench is many orders of magnitude faster than any real melt's, and the glass has no hydrogen or pores, so a deposited film may be denser or lighter. This composition may crystallise or unmix when it is really melted.", "check_against_measurements": "None of these values has been checked against measurements.", "atoms_in_the_cell": {"O": 47, "Si": 12, "Sr": 17, "Y": 4}, "shows_crystalline_order": false, "formation_energy_ev_per_atom": -3.222, "r2scan_gap_ev": 3.553, "hse06_gap_ev": 4.559, "relaxation": {"converged": true, "steps": 7, "energy_change_ev": -0.105, "largest_force_left_ev_per_angstrom": 0.072}, "structure_from_the_learned_potential": {"cubic_cell_side_angstrom": 10.739, "positions_angstrom": {"O": [[6.479, 1.44, 1.556], [10.561, 2.201, 3.771], [5.999, 8.697, 6.61], [2.421, 8.259, 6.871], [7.327, 5.624, 1.289], [8.413, 5.422, 6.946], [2.038, 8.867, 3.372], [4.576, 1.469, 6.896], [9.847, 3.216, 1.076], [4.646, 8.626, 9.305], [1.974, 7.267, 9.338], [7.103, 9.177, 10.077], [2.721, 7.003, 1.462], [3.86, 1.939, 2.083], [4.592, 4.637, 7.21], [0.289, 8.449, 1.241], [5.005, 4.279, 2.676], [10.706, 8.298, 7.955], [4.677, 0.22, 0.256], [9.801, 6.115, 2.064], [6.298, 6.61, 9.374], [8.039, 1.548, 4.543], [2.28, 2.828, 6.426], [9.979, 4.81, 4.892], [8.234, 2.51, 8.075], [9.056, 7.0, 10.433], [7.357, 4.984, 4.543], [2.134, 0.455, 8.769], [9.977, 1.46, 6.351], [2.715, 0.556, 5.102], [10.312, 4.71, 9.606], [1.06, 2.641, 9.785], [5.446, 7.872, 0.923], [8.761, 7.277, 4.964], [10.061, 10.408, 4.4], [2.403, 3.714, 3.39], [8.217, 8.184, 1.993], [8.166, 10.57, 7.519], [4.974, 2.958, 10.574], [1.322, 4.542, 0.828], [4.363, 2.653, 4.645], [0.839, 0.299, 0.35], [5.899, 9.37, 3.498], [3.814, 6.954, 3.988], [10.215, 0.771, 8.837], [1.244, 5.917, 7.165], [1.243, 6.41, 3.617]], "Si": [[9.02, 1.167, 7.716], [0.189, 3.71, 10.721], [8.644, 5.65, 5.316], [2.509, 7.309, 3.052], [5.01, 1.702, 0.868], [5.92, 8.015, 10.104], [1.352, 7.399, 7.808], [8.519, 6.739, 1.219], [3.423, 1.851, 5.787], [3.907, 3.216, 3.146], [0.93, 1.004, 9.661], [9.629, 1.261, 4.682]], "Sr": [[10.585, 3.995, 7.196], [6.423, 3.377, 6.236], [2.784, 5.12, 5.464], [9.593, 9.48, 10.415], [2.814, 9.236, 0.002], [7.63, 3.318, 2.609], [6.186, 6.798, 3.348], [4.543, 6.998, 7.576], [7.573, 9.798, 5.117], [3.458, 2.933, 8.598], [4.025, 9.236, 5.025], [4.497, 5.456, 0.638], [5.728, 10.543, 8.33], [1.018, 10.299, 6.709], [8.256, 7.754, 7.753], [1.476, 0.596, 2.839], [7.861, 4.668, 9.598]], "Y": [[0.326, 4.326, 2.989], [6.391, 9.867, 1.551], [0.652, 6.581, 0.213], [10.382, 8.036, 3.28]]}}, "structure_relaxed_by_dft": {"cubic_cell_side_angstrom": 10.739, "positions_angstrom": {"O": [[6.471, 1.463, 1.57], [10.604, 2.189, 3.771], [5.982, 8.709, 6.628], [2.406, 8.243, 6.829], [7.329, 5.595, 1.255], [8.414, 5.458, 6.963], [2.138, 8.9, 3.25], [4.536, 1.477, 6.917], [9.864, 3.183, 1.121], [4.638, 8.649, 9.354], [1.936, 7.315, 9.324], [7.097, 9.192, 10.092], [2.747, 6.958, 1.429], [3.852, 1.948, 2.139], [4.6, 4.652, 7.249], [0.284, 8.429, 1.227], [5.049, 4.267, 2.692], [10.685, 8.324, 7.914], [4.637, 0.191, 0.374], [9.801, 6.084, 2.048], [6.284, 6.637, 9.404], [8.077, 1.469, 4.474], [2.267, 2.855, 6.426], [9.961, 4.827, 4.886], [8.272, 2.524, 8.023], [9.053, 6.987, 10.42], [7.346, 4.994, 4.571], [2.125, 0.486, 8.731], [9.987, 1.415, 6.312], [2.719, 0.586, 5.08], [10.302, 4.693, 9.646], [1.03, 2.618, 9.797], [5.477, 7.871, 0.966], [8.724, 7.292, 4.973], [10.105, 10.371, 4.332], [2.426, 3.77, 3.405], [8.218, 8.149, 1.99], [8.139, 10.57, 7.483], [4.907, 2.923, 10.593], [1.323, 4.516, 0.835], [4.366, 2.7, 4.687], [0.823, 0.262, 0.319], [5.909, 9.359, 3.521], [3.823, 6.954, 3.964], [10.204, 0.737, 8.814], [1.223, 5.917, 7.203], [1.24, 6.471, 3.577]], "Si": [[9.028, 1.15, 7.678], [0.179, 3.687, 0.013], [8.633, 5.671, 5.329], [2.544, 7.316, 3.008], [4.989, 1.693, 0.91], [5.913, 8.041, 10.144], [1.327, 7.425, 7.787], [8.52, 6.709, 1.206], [3.399, 1.868, 5.798], [3.924, 3.232, 3.178], [0.919, 0.992, 9.641], [9.659, 1.217, 4.638]], "Sr": [[10.591, 3.975, 7.181], [6.375, 3.402, 6.24], [2.784, 5.164, 5.502], [9.596, 9.458, 10.42], [2.794, 9.208, 0.074], [7.664, 3.314, 2.629], [6.201, 6.806, 3.341], [4.532, 7.02, 7.629], [7.59, 9.724, 5.121], [3.424, 2.973, 8.603], [4.024, 9.239, 5.012], [4.557, 5.43, 0.659], [5.712, 10.542, 8.319], [1.035, 10.31, 6.705], [8.234, 7.786, 7.769], [1.52, 0.594, 2.815], [7.881, 4.708, 9.52]], "Y": [[0.338, 4.334, 2.993], [6.38, 9.882, 1.593], [0.656, 6.552, 0.197], [10.372, 8.046, 3.241]]}}, "run_times": ["a learned potential's quench at 7 K/ps in LAMMPS, 4 melts to a run, 4 runs (399 to 402 atoms): 3,106 to 3,152 s each on 4 vCPUs (AMD EPYC).", "a learned potential's quench of 6 small cells in LAMMPS (80 atoms): 171 s on 4 vCPUs (AMD EPYC).", "r²SCAN relaxation, 6 runs (80 to 82 atoms): 47 to 79 s each on 16 vCPUs (AMD EPYC, Intel Xeon).", "r²SCAN single point, 6 runs (80 to 82 atoms): 11 to 24 s each on 16 vCPUs (Intel Xeon).", "HSE06 single point, 6 runs (80 to 82 atoms): 19 to 65 s each on 16 vCPUs (AMD EPYC, Intel Xeon)."]}